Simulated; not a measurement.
{"formula": "Ac3InGa5O14", "space_group": "P321", "property": "magnetic ground state among collinear orders", "method": {"name": "r²SCAN", "program": "dft", "known_error": "On oxides and halides that come out as metals without a U in our tests, it told rightly whether a magnet has a net moment or is an antiferromagnet in 25 of 44, and gave moments to 32 of 38 that have no magnetic order."}, "notes": ["The moments are spins alone, and a site's is that within a sphere whose radius is about 0.4 of its atom's shortest bond.", "A label such as O2 counts that element's sites, in the structure's order.", "The values with spin–orbit coupling rest on a further run, with no atom moved and the spins started along c. All the others leave it out.", "Without a U, r²SCAN can turn an insulating oxide or halide with moments into a metal.", "r²SCAN can give a metal moments that are too large, or that the real one lacks, and can choose the wrong order."], "caution": "Some of these results are doubtful; see the notes after them.", "values": {"magnetic_order": "ferromagnetic", "kind_of_order_is_decided_in_this_method": true, "net_moment_μB_per_formula_unit": 1.0, "magnetisation_T": 0.036, "site_moments_μB": {"O2": 0.13}, "spin_polarisation_at_fermi_level_percent": -99, "whole_band_gap_of_the_insulating_spin_eV": 3.98, "with_spin_orbit": {"net_spin_moment_μB_per_formula_unit": 0.97}, "without_it_on_the_same_k_points": {"net_spin_moment_μB_per_formula_unit": 1.0}, "list_of_orders": [{"order": "parallel spins", "energy_meV_per_magnetic_atom": 0}, {"order": "no moments", "energy_meV_per_magnetic_atom": 11.4}]}, "structure": {"cell": {"a": 8.434, "c": 5.259}, "sites": [["In", "1a", 0, 0, 0], ["Ga", "2d", "1/3", "2/3", 0.4727], ["Ga", "3f", 0.755, 0, 0.5], ["Ac", "3e", 0.4274, 0, 0], ["O", "2d", "1/3", "2/3", 0.8168], ["O", "6g", 0.0863, 0.2297, 0.7499], ["O", "6g", 0.1522, 0.694, 0.3137]], "relaxed_in": "r²SCAN", "starting_structure": "a guess, made by putting other elements into another crystal's structure, and relaxing or resizing it with learned potentials"}, "ground_state": {"method": "r²SCAN", "program": "dft", "energy_above_hull_meV_per_atom": 44}, "notes_on_the_results": {"notes": ["By their coarse meshes of k-points, the list's energies can be several meV off.", "The polarisation is averaged over about 0.1 eV, and is negative since it favours the minority spin.", "This is the lowest state found from seven collinear starts. The list's distances and energies, per magnetic atom, are from rougher runs with fewer k-points, on the structure relaxed from parallel spins. With the two compared states relaxed and with the full k-points, the best other state lies 10.4 meV per magnetic atom higher. The atoms that count as magnetic here are 3/7 of the O.", "The ground state's Fermi level lies less than 0.1 eV below a gap of about 3.7 eV, with 1 hole between them for every 23 atoms. A functional without exact exchange, or a high symmetry, can spread out a carrier that the real crystal traps. It is a half-metal, with its gap in the majority spin."]}}